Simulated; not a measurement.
{"series": "Single impacts of Ar at 50 eV on bare monoclinic HfO₂(-111), at 75° from the normal", "what_changes": "the aim, and with it the azimuth", "about": "These values are gathered from the members' own records, and the series may have further members that aren't given here. A pair of members is compared in the methods that have both. The methods disagree on it if two put it in opposite orders, each by more than any stated margin, and it's otherwise too close to tell if one is within that margin. Signs are counted likewise. A percentage is null where the mean size is within the margin. Agreement between methods doesn't show that they're right.", "quantities": [{"quantity": "the share of its energy that the projectile takes away, in %", "methods_and_checks": ["Each value is from one trajectory of a neutral atom into a slab at rest, by Born–Oppenheimer dynamics in VASP in the functional that is named. It hasn't been checked against measurements. The periodic cells are small, which can change what leaves and the damage. Such cells were tested against much larger ones with Ar, on a learned potential. Where either cell lost an atom off its top, both lost as many in about 70%. The counts of broken bonds differed by 28% of their mean. Bonds are judged by distance."], "members": [{"member": "point 1 of an evenly scattered sequence", "note": "In r²SCAN: The Ar is reflected, and keeps 21.63 eV (43.3% of its energy). Nothing else leaves within 294 fs. Once relaxed, atoms of the slab that have moved by over 1 Å: 2 O (the deepest began 1.2 Å beneath the host's top), of which 2 took a like atom's place. The furthest move is 2.79 Å. Bonds between its remaining atoms that are broken: 3 Hf–O. New ones: 3 Hf–O (1.97 to 2.14 Å). That is only a rearrangement, within 0.2 eV of the untouched slab's energy.", "r²SCAN": 43.3}, {"member": "point 2 of an evenly scattered sequence", "note": "In r²SCAN: The Ar is reflected, and keeps 47.40 eV (94.8% of its energy). Nothing else leaves within 197 fs. No bond is left broken or new. Its own record lists a doubt.", "r²SCAN": 94.8}]}, {"quantity": "the projectile's greatest depth beneath the host's highest atom, in Å", "methods_and_checks": ["Each value is from one trajectory of a neutral atom into a slab at rest, by Born–Oppenheimer dynamics in VASP in the functional that is named. It hasn't been checked against measurements."], "members": [{"member": "point 1 of an evenly scattered sequence", "r²SCAN": -0.9}, {"member": "point 2 of an evenly scattered sequence", "note": "Its own record lists a doubt.", "r²SCAN": -0.91}]}, {"quantity": "the greatest kinetic energy of any of the slab's atoms, in eV", "methods_and_checks": ["Each value is from one trajectory of a neutral atom into a slab at rest, by Born–Oppenheimer dynamics in VASP in the functional that is named. It hasn't been checked against measurements."], "members": [{"member": "point 1 of an evenly scattered sequence", "r²SCAN": 15.99}, {"member": "point 2 of an evenly scattered sequence", "note": "Its own record lists a doubt.", "r²SCAN": 0.7}]}, {"quantity": "the potential energy at the step with the greatest force on the projectile, in eV", "methods_and_checks": ["Single points in VASP on structures from one r²SCAN trajectory for each member, counted from the slab at rest and the projectile far away. All the methods share those structures, and what an impact leaves is partly chance, so their agreement doesn't make a jump between members a trend. No such energy has been checked against a measurement."], "members": [{"member": "point 1 of an evenly scattered sequence", "r²SCAN": 14.16, "r²SCAN+rVV10": 13.99, "PBEsol": 13.37, "RPBE": 14.64}, {"member": "point 2 of an evenly scattered sequence", "note": "Its own record lists a doubt.", "r²SCAN": 5.82, "r²SCAN+rVV10": 5.65, "PBEsol": 5.46, "RPBE": 6.53, "HSE06": 5.9}], "agreement": {"margin": 0.2, "all methods": {"on_each_member's_sign": {"agree": 2, "disagree": 0}, "on_each_pair's_order": {"agree": 1, "disagree": 0}}, "r²SCAN+rVV10 against r²SCAN": {"on_each_member's_sign": {"agree": 2, "disagree": 0}, "on_each_pair's_order": {"agree": 1, "disagree": 0}, "mean_difference": -0.17, "mean_absolute_difference_as_percent_of_the_mean_size": 1.7, "mean_absolute_difference_in_changes_between_members_as_percent_of_their_mean_size": 0.0}, "PBEsol against r²SCAN": {"on_each_member's_sign": {"agree": 2, "disagree": 0}, "on_each_pair's_order": {"agree": 1, "disagree": 0}, "mean_difference": -0.575, "mean_absolute_difference_as_percent_of_the_mean_size": 5.8, "mean_absolute_difference_in_changes_between_members_as_percent_of_their_mean_size": 5.2}, "RPBE against r²SCAN": {"on_each_member's_sign": {"agree": 2, "disagree": 0}, "on_each_pair's_order": {"agree": 1, "disagree": 0}, "mean_difference": 0.595, "mean_absolute_difference_as_percent_of_the_mean_size": 6.0, "mean_absolute_difference_in_changes_between_members_as_percent_of_their_mean_size": 2.8}}}]}